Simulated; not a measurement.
{"formula": "Rb5Nb2S4Br9", "space_group": "Immm", "property": "band gap", "method": {"name": "HSE06, without phonons or spin–orbit coupling, but for the values that name the coupling", "program": "dft", "known_error": "We have no test on such crystals, and in our tests on other compounds of early transition metals HSE06 was usually wider than the measured gap, mostly an edge of absorption, by 0.4 to 1.0 eV."}, "notes": ["Coordinates of k are in the reciprocal axes of the conventional cell."], "structure": {"cell": {"a": 7.251, "b": 10.454, "c": 16.154}, "sites": [["Rb", "2a", 0, 0, 0], ["Rb", "8l", 0, 0.2774, 0.3393], ["Nb", "4j", 0.5, 0, 0.4107], ["S", "8n", 0.2448, 0.4037, 0], ["Br", "2b", 0, 0.5, 0.5], ["Br", "8l", 0, 0.2409, 0.1319], ["Br", "8m", 0.2512, 0, 0.2876]], "relaxed_in": "r²SCAN+rVV10", "starting_structure": "a guess, made by putting other elements into another crystal's structure, and relaxing or resizing it with learned potentials"}, "values": {"band_gap_eV": 2.71, "gap_type": "direct", "valence_top_at": "zone-boundary point k = (0.5, 0.5, 0.5)", "conduction_bottom_at": "zone-boundary point k = (0.5, 0.5, 0.5)", "least_direct_gap_eV": 2.71, "band_gap_with_spin_orbit_eV": 2.7}, "ground_state": {"method": "r²SCAN+rVV10", "program": "dft", "energy_above_hull_meV_per_atom": 0, "band_gap_eV": 1.93, "magnetic_order": "none"}, "notes_on_the_results": {"notes": ["The conduction bands are as low at the zone-boundary point k = (0.5, 0.5, 0), to within 0.01 eV.", "The gap with spin–orbit coupling is HSE06's, less the 0.01 eV that the coupling takes from the gap in r²SCAN on this structure."]}, "run_times": {"this_property": ["HSE06 single point (20 atoms, 32 k-points): 30 s on 32 vCPUs (Intel Xeon).", "r²SCAN single point, 2 runs (20 atoms): 16 s (24 k-points) and 27 s (72 k-points) on 4 vCPUs (Intel Xeon).", "r²SCAN single point with band energies, 2 runs (20 atoms, 24 k-points): 13 s (bands at 19 k-points) and 14 s (bands at 35 k-points) on 16 vCPUs (Intel Xeon).", "r²SCAN+SOC single point with band energies (20 atoms, 24 k-points, with a search for the band edges over many further k-points): 18 s on 16 vCPUs (AMD EPYC).", "Together these used 31 vCPU-minutes.", "Of these, the runs added for a study of the band edges with spin–orbit coupling (methods run: r²SCAN, r²SCAN+SOC) used 15 vCPU-minutes.", "A calculation may also rest on runs that weren't added for it."]}}